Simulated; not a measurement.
{"property": "segregation of a dopant, solute or vacancy to a planar fault", "host": "Ag", "host_structure": "fcc", "fault": "coherent twin boundary on (1 1 1)", "guest": "interstitial C", "series": ["Interstitials at the coherent twin boundary on (1 1 1) in fcc Ag"], "definition": "A segregation energy is that of the cell with the guest at a site, less that with it at the reference, 8.3 Å from the fault's middle. A negative one means that the fault binds the guest.", "method": "r²SCAN in VASP 6.6.1, with plane waves and PAW, in a fixed periodic cell of 168 sites, in which the faults lie 17 Å apart and the guest 10.1 Å from its images. The learned potential PET-MAD, which knows no charge, relaxed 11 starts, in the empty spheres near the fault and far from it. r²SCAN relaxed every atom from 4 starts, among them the potential's lowest forms, with no shake to break a start's symmetry. It took the PAW files Ag and C, and our own optimiser moved the atoms. Any Bader charges are critic2's, on VASP's grid, and any moments are within the PAW spheres. The plane waves had a cutoff of 500 eV, with Gaussian smearing of 0.2 eV, and energies are taken to zero width. It was relaxed on 4×4×1 k-points, and its energy is on 6×6×2. Each final structure was run with and without spin, on the coarser mesh, and the lower state kept. PBEsol and RPBE repeated the main sites as single points on r²SCAN's structures, at 500 and 500 eV. The structures were scaled by 0.987 for PBEsol and 1.026 for RPBE, which brings the pure host to that functional's own volume. There is no spin–orbit coupling, and no vibration or temperature. Neighbours are listed out to 3.54 Å, or to 1.22 times the nearest one's distance if that is more. The clean fault's and the perfect crystal's values are from smaller cells, with their own meshes and cutoffs.", "known_errors": "These segregation energies haven't been checked against measurements. Wider or longer cells, or denser k-meshes, moved the energies of ten substitutional solutes in nonmagnetic elemental metals by 0.005 eV (5%) on average, and at most by 0.02. Larger cells weren't tried in compounds. A search with three times the starts and no symmetry changed one of 13 cases drawn at random, none of them an interstitial, by over 0.01 eV. That was Ni in TiN, by 0.06, which can leave its site in several directions. A metal's expansion is an estimate, corrected by the finer mesh's stress and a guessed stiffness, and can differ by 0.05 Å from its relaxed structure's. Any checks and tests that are quoted were made in another program, our DFT code, on like cells. On six nonmagnetic solutes in metals, the two programs' segregation energies differed on average by 0.005 eV (6%) in r²SCAN, and 0.006 (9%) in PBEsol and RPBE.", "segregation_energy_on_the_lowest_site_found_in_the_fault's_own_layers_eV": {"r2SCAN": -0.091, "PBEsol": -0.105, "RPBE": -0.07}, "agreement": "The methods agree on the sign. They span 0.035, or 39% of their mean size.", "sites": [{"height_ang": 0.0, "segregation_energy_eV": {"r2SCAN": 0.609}, "r2SCAN": {"neighbours_ang": "3 Ag at 2.053, 2 Ag at 2.273, 3 Ag at 3.293", "bader_charge_e": -0.6, "segregation_on_the_coarser_mesh_eV": 0.616}}, {"height_ang": -1.16, "segregation_energy_eV": {"r2SCAN": -0.091, "PBEsol": -0.105, "RPBE": -0.07}, "r2SCAN": {"neighbours_ang": "3 Ag at 2.172, 3 Ag at 2.179", "bader_charge_e": -0.7, "segregation_on_the_coarser_mesh_eV": -0.09}}, {"height_ang": -3.57, "segregation_energy_eV": {"r2SCAN": 0.0}, "r2SCAN": {"neighbours_ang": "6 Ag at 2.174", "bader_charge_e": -0.7, "segregation_on_the_coarser_mesh_eV": 0.009}}, {"height_ang": -8.31, "role": "the reference", "stands_at_eV": 0.0, "r2SCAN": {"neighbours_ang": "6 Ag at 2.175", "bader_charge_e": -0.7}}], "clean_fault_r2SCAN": {"energy_mJ_per_m2": 9.3, "expansion_along_the_normal_ang": 0.01, "volume_for_each_site_ang3": 17.33}, "perfect_crystal_r2SCAN": {"space_group": "Fm-3m (225)", "unstrained_cell_to_which_the_indices_refer": {"a_ang": 4.106, "b_ang": 4.106, "c_ang": 4.106, "alpha": 90.0, "beta": 90.0, "gamma": 90.0}, "bulk_modulus_at_fixed_shape_and_sites_GPa": 103}, "structures_r2SCAN": {"about": "The atoms are those nearest the guest, in Å from it, with z along the fault's normal.", "cell_ang": [[8.711, -5.029, 0.0], [0.0, 10.058, 0.0], [0.0, 0.0, 33.229]], "at_a_height_of_-1.16_ang": ["C 0.000 0.000 0.000", "Ag -1.535 0.886 1.256", "Ag 0.000 -1.772 1.256", "Ag 1.535 0.886 1.256", "Ag -1.524 -0.880 -1.286", "Ag 0.000 1.760 -1.286", "Ag 1.524 -0.880 -1.286", "Ag -2.911 -1.681 1.172", "Ag 2.911 -1.681 1.172", "Ag 0.000 3.362 1.172", "Ag 2.914 1.683 -1.223", "Ag 0.000 -3.365 -1.223", "Ag -2.914 1.683 -1.223", "Ag 0.000 0.000 -3.626", "Ag -1.455 -0.840 3.583", "Ag 0.000 1.680 3.583", "Ag 1.455 -0.840 3.583", "Ag -2.922 3.367 1.170", "Ag 1.455 -4.214 1.170", "Ag -1.456 4.207 -1.225", "Ag 2.915 -3.364 -1.225", "Ag 1.461 2.524 -3.616", "Ag 2.917 0.003 -3.616", "Ag -1.456 -2.527 -3.616", "Ag 1.456 -2.527 -3.616", "Ag -2.917 0.003 -3.616", "Ag -1.461 2.524 -3.616", "Ag 2.927 1.690 3.568", "Ag 0.000 -3.379 3.568", "Ag -2.927 1.690 3.568"], "at_the_reference": ["C 0.000 0.000 0.000", "Ag -1.531 -0.884 1.266", "Ag -1.531 0.884 -1.266", "Ag 0.000 1.768 1.266", "Ag 0.000 -1.768 -1.266", "Ag 1.531 -0.884 1.266", "Ag 1.531 0.884 -1.266", "Ag -2.914 -1.683 -1.198", "Ag 2.914 1.683 1.198", "Ag 2.914 -1.683 -1.198", "Ag 0.000 -3.365 1.198", "Ag 0.000 3.365 -1.198", "Ag -2.914 1.683 1.198", "Ag 0.000 0.000 -3.600", "Ag 0.000 0.000 3.600", "Ag -2.918 3.366 -1.197", "Ag -1.456 4.210 1.197", "Ag 1.456 -4.210 -1.197", "Ag 2.918 -3.366 1.197", "Ag 1.456 2.529 -3.593", "Ag 1.462 2.525 3.593", "Ag 2.918 -0.003 -3.593", "Ag 2.918 0.003 3.593", "Ag -1.462 -2.525 -3.593", "Ag -1.456 -2.529 3.593", "Ag 1.462 -2.525 -3.593", "Ag 1.456 -2.529 3.593", "Ag -2.918 -0.003 -3.593", "Ag -2.918 0.003 3.593", "Ag -1.456 2.529 -3.593"]}, "run_times": ["r²SCAN relaxation of the perfect crystal, in VASP (1 atoms): 360 s on 16 vCPUs (AMD EPYC).", "r²SCAN relaxation of a fault, with single points of it and of the perfect crystal, in VASP (14 atoms): 1,988 s on 32 vCPUs (AMD EPYC).", "a search of a guest's sites and forms on the learned potential PET-MAD (168 atoms): 87 s on 16 vCPUs (AMD EPYC).", "r²SCAN runs of the wide cell without a guest, in VASP, 2 runs (168 atoms): 6,292 to 20,328 s each on 32 vCPUs (Intel Xeon).", "r²SCAN relaxation and single point of a guest at one site, in VASP, 4 runs (169 atoms): 16,956 to 36,457 s each on 32 vCPUs (AMD EPYC, Intel Xeon).", "PBEsol search for the perfect crystal's volume, in VASP (1 atoms): 79 s on 16 vCPUs (AMD EPYC).", "PBEsol single points on r²SCAN's structures, in VASP, 2 runs (169 atoms): 6,156 to 6,777 s each on 32 vCPUs (Intel Xeon).", "RPBE search for the perfect crystal's volume, in VASP (1 atoms): 108 s on 16 vCPUs (AMD EPYC).", "RPBE single points on r²SCAN's structures, in VASP, 2 runs (169 atoms): 9,949 to 16,836 s each on 32 vCPUs (AMD EPYC, Intel Xeon)."]}